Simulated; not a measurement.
{"property": "how strain changes a point defect's energies", "host": "4H-SiC", "formula": "SiC", "defect": "Al on a site of Si paired with Si on a site of C", "symbol": "Al_Si–Si_C", "method": "Plane-wave PAW DFT, in a supercell of 400 sites with one k-point at Γ, Gaussian smearing of 0.01 eV and no symmetry, at 0 K and without vibrations, dispersion or spin–orbit coupling. Each charge starts from its own lowest site, structure and spin, which a search of many sites, rebonded shapes and random moves had found in r²SCAN and HSE06, without strain and with an older build. HSE06 relaxed the atoms to 0.005 eV/Å without strain, and to 0.01 at each strain of the series. DD-r²SCAN and r²SCAN each moved the atoms again, without strain. Each method has its own lattice and elastic constants, and its cutoff's middle is 390 eV in HSE06, 450 eV in DD-r²SCAN and 450 eV in r²SCAN. DD-r²SCAN is a dielectric-dependent global hybrid on r²SCAN, whose 15.1% of exact exchange is the inverse of r²SCAN's optical permittivity. G₀W₀ gives only the slope of the host's gap, on r²SCAN's orbitals and lattice and among 6×6×2 k-points. Each relaxed cell was searched for lower electronic states, with an open shell's net spin held. A strained one starts from the unstrained structure and magnetic order, so another form may come lower under strain. Dipoles come from the stress less the perfect supercell's, averaged over the defect's own symmetry. Charged formation energies have Kumagai and Oba's correction, with r²SCAN's static permittivity and its slope in the strain. Their dipoles take the band edge's own slope, in place of the program's estimated offset.", "known_error": "Against measurements, and as a share of their mean size, HSE06 missed the volumes of 12 dopants in Si, Ge, GaAs and diamond by 20% on average, the pressure shifts of 16 levels in Si, Ge, GaAs and InP by 19%, and the traceless dipoles of 6 defects in Si and diamond by 26%, with every clear sign right. Most of those levels' shifts are largely the band's own. No other host was checked, and so no oxide or nitride.", "definitions": "Strain and stress are positive in tension. The conventional cell's a lies along x and its b in the plane of x and y, and tensors are listed as xx, yy, zz, yz, xz and xy. The elastic dipole is minus the formation energy's slope in the strain, with the atoms' chemical potentials fixed. The relaxation volume is that energy's slope in the pressure, where 1 Å³ is 6.24 meV/GPa. It's the crystal's change of volume at a fixed number of sites. An atom's listed neighbours are only its nearest, and may leave out bonds that are over about a tenth longer. A charged defect's values depend on where its electrons go, and have the Fermi level tied to the valence band's top unless they name the conduction band. Where a strain splits either edge, dipoles and slopes take its mean, while the series takes the highest valence state and the lowest conduction one. Under biaxial strain the crystal is a film on the named plane with a free face, and under uniaxial stress a bar along the named direction with free sides, both by linear elasticity. The values hold only for the printed form and its copies under the host's symmetry. Any form on an unlike site or along an unlike bond (basal instead of along c, or the reverse) wasn't strained, though it can lie close in energy and have slopes of the other sign.", "notes": ["At the charge -1: In the search this pair lay above its separated parts at every Fermi level, so it isn't bound, and would last only while they can't move.", "By the search it can also take the charge +4 and +5, at which it wasn't strained."], "host_crystal": {"space_group": "P6_3mc", "a_b_c_Å": {"HSE06": [3.073, 3.073, 10.056], "DD-r²SCAN": [3.069, 3.069, 10.048], "r²SCAN": [3.078, 3.078, 10.077]}, "volume_per_atom_Å3": {"HSE06": 10.28, "DD-r²SCAN": 10.25, "r²SCAN": 10.33}, "bulk_modulus_GPa": {"HSE06": 233, "DD-r²SCAN": 235, "r²SCAN": 227}, "elastic_constants_in_HSE06_GPa": {"C11": 528, "C12": 115, "C13": 58, "C33": 577, "C44": 171, "C66": 207}, "band_gap_eV": {"HSE06": 3.15, "DD-r²SCAN": 3.51, "r²SCAN": 2.61}, "gap_under_pressure_meV_per_GPa": {"HSE06": 2.4, "DD-r²SCAN": 3.0, "r²SCAN": 2.2, "G₀W₀": 4.4}, "dipole_to_add_per_unit_charge_for_the_conduction_band_in_HSE06_eV": [-2.6, -2.6, 6.7, 0.0, 0.0, 0.0]}, "states": [{"charge": 1, "net_spin_μB": 0, "structure_in_HSE06": {"point_group_within_0.1_Å": "3m", "in_words": "One Al has 3 C at 1.91 to 1.92 Å, 1 C at 2.23 Å and 1 Si at 2.49 Å, and lies 0.81 Å from a site of Si, which in the perfect crystal has 4 neighbours at a mean 1.88 Å. One Si has 3 Si at 2.20 Å and 1 Al at 2.49 Å, and lies 0.20 Å from a site of C, which in the perfect crystal has 4 neighbours at a mean 1.88 Å.", "nearest_atoms_Å": ["Al 0.00 0.00 -1.25", "Si 0.00 0.00 1.25", "C 0.00 -1.91 -1.06", "C -1.65 0.95 -1.06", "C 1.65 0.95 -1.06", "Si 1.76 -1.01 2.09", "Si -1.76 -1.01 2.09", "Si 0.00 2.03 2.09", "C 0.00 0.00 -3.48"]}, "elastic_dipole_eV": {"HSE06": [32.5, 32.5, 0.1, 0.0, 0.0, 0.0], "DD-r²SCAN": [33.1, 33.1, -0.3, 0.0, 0.0, 0.0], "r²SCAN": [32.7, 32.7, 0.3, 0.0, 0.0, 0.0]}, "relaxation_volume_Å3": {"HSE06": 14.8, "DD-r²SCAN": 14.9, "r²SCAN": 15.4}, "relaxation_volume_with_the_Fermi_level_at_the_conduction_band_Å3": {"HSE06": 15.2, "DD-r²SCAN": 15.4, "r²SCAN": 15.7}, "slopes_of_the_formation_energy": {"meV_per_%_of_biaxial_strain": {"(0 0 1)": {"HSE06": -649, "DD-r²SCAN": -662, "r²SCAN": -653}}, "meV_per_%_of_strain_under_uniaxial_stress": {"[1 0 0]": {"HSE06": -257, "DD-r²SCAN": -264, "r²SCAN": -261}}}}, {"charge": 0, "net_spin_μB": 1, "structure_in_HSE06": {"point_group_within_0.04_Å": "3m", "in_words": "One Al has 3 C at 1.93 Å and 1 Si at 2.35 Å, and lies 0.56 Å from a site of Si, which in the perfect crystal has 4 neighbours at a mean 1.88 Å. One Si has 3 Si at 2.17 Å and 1 Al at 2.35 Å, and lies on a site of C, which in the perfect crystal has 4 neighbours at a mean 1.88 Å. The largest moments, in μB, are 0.35 on Si and 0.12 on Al.", "nearest_atoms_Å": ["Al 0.00 0.00 -1.18", "Si 0.00 0.00 1.18", "C 0.00 -1.92 -1.30", "C -1.67 0.96 -1.30", "C 1.67 0.96 -1.30", "Si 1.75 -1.01 1.94", "Si -1.75 -1.01 1.94", "Si 0.00 2.03 1.94"]}, "Bader_charges_and_volumes_in_HSE06": "Al +2.34 e and 4.0 Å³; Si +1.06 e and 11.7 Å³", "elastic_dipole_eV": {"HSE06": [30.0, 30.0, 14.0, 0.0, 0.0, 0.0], "DD-r²SCAN": [30.6, 30.6, 13.9, 0.0, 0.0, 0.0], "r²SCAN": [29.9, 29.9, 13.6, 0.0, 0.0, 0.0]}, "relaxation_volume_Å3": {"HSE06": 17.0, "DD-r²SCAN": 17.0, "r²SCAN": 17.2}, "slopes_of_the_formation_energy": {"meV_per_%_of_biaxial_strain": {"(0 0 1)": {"HSE06": -572, "DD-r²SCAN": -588, "r²SCAN": -573}}, "meV_per_%_of_strain_under_uniaxial_stress": {"[1 0 0]": {"HSE06": -226, "DD-r²SCAN": -234, "r²SCAN": -229}}}}, {"charge": -1, "net_spin_μB": 0, "structure_in_HSE06": {"point_group_within_0.1_Å": "3m", "in_words": "One Al has 3 C at 1.95 Å and 1 Si at 2.23 Å, and lies 0.42 Å from a site of Si, which in the perfect crystal has 4 neighbours at a mean 1.88 Å. One Si has 3 Si at 2.14 Å and 1 Al at 2.23 Å, and lies on a site of C, which in the perfect crystal has 4 neighbours at a mean 1.88 Å.", "nearest_atoms_Å": ["Al 0.00 0.00 -1.11", "Si 0.00 0.00 1.11", "C 0.00 -1.93 -1.42", "C -1.67 0.96 -1.42", "C 1.67 0.96 -1.42", "Si 1.73 -1.00 1.89", "Si -1.73 -1.00 1.89", "Si 0.00 1.99 1.89"]}, "Bader_charges_and_volumes_in_HSE06": "Al +2.34 e and 4.0 Å³; Si +0.82 e and 12.0 Å³", "elastic_dipole_eV": {"HSE06": [26.9, 26.9, 27.1, 0.0, 0.0, 0.0], "DD-r²SCAN": [27.5, 27.5, 27.4, 0.0, 0.0, 0.0], "r²SCAN": [26.6, 26.6, 26.5, 0.0, 0.0, 0.0]}, "relaxation_volume_Å3": {"HSE06": 18.6, "DD-r²SCAN": 18.7, "r²SCAN": 18.8}, "relaxation_volume_with_the_Fermi_level_at_the_conduction_band_Å3": {"HSE06": 18.2, "DD-r²SCAN": 18.3, "r²SCAN": 18.4}, "slopes_of_the_formation_energy": {"meV_per_%_of_biaxial_strain": {"(0 0 1)": {"HSE06": -484, "DD-r²SCAN": -500, "r²SCAN": -485}}, "meV_per_%_of_strain_under_uniaxial_stress": {"[1 0 0]": {"HSE06": -192, "DD-r²SCAN": -200, "r²SCAN": -194}}}}], "levels": [{"transition": "(+1/0)", "above_the_valence_band_eV": {"HSE06": 0.75, "DD-r²SCAN": 0.82, "r²SCAN": 0.39}, "growth_of_its_distance_from_the_valence_band_meV_per_GPa": {"HSE06": 13, "DD-r²SCAN": 13, "r²SCAN": 12}, "growth_of_its_distance_from_the_conduction_band_meV_per_GPa": {"HSE06": -11, "DD-r²SCAN": -10, "r²SCAN": -9}}, {"transition": "(0/-1)", "above_the_valence_band_eV": {"HSE06": 1.47, "DD-r²SCAN": 1.63, "r²SCAN": 1.11}, "growth_of_its_distance_from_the_valence_band_meV_per_GPa": {"HSE06": 10, "DD-r²SCAN": 11, "r²SCAN": 10}, "growth_of_its_distance_from_the_conduction_band_meV_per_GPa": {"HSE06": -8, "DD-r²SCAN": -8, "r²SCAN": -7}}], "agreement_of_the_methods": "Each of the defect's volumes and slopes has 3 methods. Of the 15 that aren't close to zero, they agree on every sign, and their range is a median 3% of the largest size. They agree on the order of the charges' volumes.", "series_in_HSE06": {"hydrostatic_pressure": {"volume_change_%": [-1.5, 0.0, 1.5], "pressure_GPa": [3.6, 0.0, -3.38], "band_gap_eV": [3.154, 3.146, 3.137], "charge_+1": {"change_in_formation_energy_meV": [324, 0, -322], "the_same_at_the_conduction_band_meV": [332, 0, -331], "mean_distance_from_Al_to_its_3_nearest_C_Å": [1.905, 1.914, 1.924], "mean_distance_from_Si_to_its_3_nearest_Si_Å": [2.193, 2.198, 2.203]}, "charge_0": {"change_in_formation_energy_meV": [373, 0, -366], "mean_distance_from_Al_to_its_3_nearest_C_Å": [1.917, 1.927, 1.936], "mean_distance_from_Si_to_its_3_nearest_Si_Å": [2.158, 2.165, 2.173]}, "charge_-1": {"change_in_formation_energy_meV": [408, 0, -401], "mean_distance_from_Al_to_its_3_nearest_C_Å": [1.942, 1.953, 1.963], "mean_distance_from_Si_to_its_3_nearest_Si_Å": [2.133, 2.141, 2.15]}, "(+1/0)_above_the_valence_band_eV": [0.794, 0.745, 0.701], "(0/-1)_above_the_valence_band_eV": [1.502, 1.466, 1.432]}, "biaxial_strain_on_(0 0 1)": {"strain_%": [-2.0, -1.0, 0.0, 1.0, 2.0], "stress_GPa": [-13.71, -6.58, 0.0, 6.06, 11.62], "volume_change_per_unit_strain": 1.8, "band_gap_eV": [2.986, 3.073, 3.146, 3.145, 3.042], "rise_of_the_valence_top_beyond_its_mean_slope_meV": [14, 3, 0, 62, 158], "charge_+1": {"change_in_formation_energy_meV": [1348, 662, 0, -577, -1100], "the_same_at_the_conduction_band_meV": [1188, 589, 0, -578, -1204], "mean_distance_from_Al_to_its_3_nearest_C_Å": [1.88, 1.897, 1.914, 1.933, 1.952], "mean_distance_from_Si_to_its_3_nearest_Si_Å": [2.179, 2.188, 2.198, 2.209, 2.22]}, "charge_0": {"change_in_formation_energy_meV": [1175, 580, 0, -564, -1112], "mean_distance_from_Al_to_its_3_nearest_C_Å": [1.891, 1.909, 1.927, 1.945, 1.964], "mean_distance_from_Si_to_its_3_nearest_Si_Å": [2.14, 2.153, 2.165, 2.179, 2.192]}, "charge_-1": {"change_in_formation_energy_meV": [968, 484, 0, -542, -1109], "mean_distance_from_Al_to_its_3_nearest_C_Å": [1.917, 1.935, 1.953, 1.972, 1.991], "mean_distance_from_Si_to_its_3_nearest_Si_Å": [2.118, 2.129, 2.141, 2.154, 2.167]}, "(+1/0)_above_the_valence_band_eV": [0.572, 0.664, 0.745, 0.758, 0.733], "(0/-1)_above_the_valence_band_eV": [1.259, 1.37, 1.466, 1.488, 1.469]}, "uniaxial_stress_along_[1 0 0]": {"strain_%": [-1.0, 0.0, 1.0], "stress_GPa": [-5.12, 0.0, 4.87], "volume_change_per_unit_strain": 0.71, "band_gap_eV": [3.04, 3.146, 3.068], "rise_of_the_valence_top_beyond_its_mean_slope_meV": [55, 0, 50], "charge_+1": {"change_in_formation_energy_meV": [312, 0, -207], "the_same_at_the_conduction_band_meV": [206, 0, -285], "mean_distance_from_Al_to_its_3_nearest_C_Å": [1.907, 1.914, 1.922], "mean_distance_from_Si_to_its_3_nearest_Si_Å": [2.194, 2.198, 2.202]}, "charge_0": {"change_in_formation_energy_meV": [226, 0, -226], "mean_distance_from_Al_to_its_3_nearest_C_Å": [1.92, 1.927, 1.934], "mean_distance_from_Si_to_its_3_nearest_Si_Å": [2.16, 2.165, 2.171]}, "charge_-1": {"change_in_formation_energy_meV": [135, 0, -242], "mean_distance_from_Al_to_its_3_nearest_C_Å": [1.946, 1.953, 1.96], "mean_distance_from_Si_to_its_3_nearest_Si_Å": [2.137, 2.141, 2.147]}, "(+1/0)_above_the_valence_band_eV": [0.66, 0.745, 0.726], "(0/-1)_above_the_valence_band_eV": [1.375, 1.466, 1.45]}}, "run_times": ["HSE06 relaxation and search for lower states of the perfect supercell, in the DFT code (400 atoms): 36 s on one H200.", "HSE06 relaxation and search for lower states, in the DFT code, 3 runs (400 atoms): 32 to 36 s each on one H100.", "HSE06 relaxations and searches for lower states under strain of the perfect supercell, in the DFT code, 3 runs (400 atoms): 63 to 113 s each on one H200.", "HSE06 relaxations and searches for lower states under strain, in the DFT code, 3 runs (400 atoms): 187 to 228 s each on one H100.", "DD-r²SCAN relaxation and search for lower states of the perfect supercell, in the DFT code (400 atoms): 45 s on one H100.", "DD-r²SCAN relaxation and search for lower states, in the DFT code, 3 runs (400 atoms): 43 to 54 s each on one H100.", "r²SCAN relaxation and search for lower states of the perfect supercell, in the DFT code (400 atoms): 122 s on 16 vCPUs (AMD EPYC).", "r²SCAN relaxation and search for lower states, in the DFT code, 3 runs (400 atoms): 172 to 344 s each on 16 vCPUs (AMD EPYC 9755, Intel Xeon Platinum 8488C)."]}